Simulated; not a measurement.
{"formula": "PtGe4", "space_group": "P4/nbm", "property": "plasma frequency and Fermi velocity", "method": {"name": "r²SCAN", "program": "The DFT code and BoltzTraP2 26.3.1", "known_error": "In our tests on 28 metals, its plasma frequencies missed the measured ones by 13% in the median and were mostly too high, most of all in the magnets Fe and FeSn, at 1.7 and 2.6 times the measured."}, "notes": ["BoltzTraP2 interpolated the bands from 1840 irreducible k-points. The sums over the Fermi surface are at 300 K, without spin–orbit coupling. The plasma frequency is Drude's, unscreened. All electrons are taken to have one mean free path λ, which isn't calculated. Correlations that make electrons heavier are left out."], "structure": {"origin_choice": 2, "cell": {"a": 6.012, "c": 4.952}, "sites": [["Pt", "2a", 0.25, 0.25, 0], ["Ge", "8m", 0.0878, 0.9122, 0.2632]], "relaxed_in": "r²SCAN", "starting_structure": "a guess, made by putting other elements into another crystal's structure, and relaxing or resizing it with learned potentials"}, "values": {"plasma_frequency_eV": 5.43, "rms_fermi_velocity_1e5_m_per_s": 7.06, "resistivity_times_mean_free_path_1e-16_ohm_m2": 12.9, "lowest_plasma_frequency_eV": 5.31, "highest_plasma_frequency_eV": 5.64, "resistivity_times_mean_free_path_along_best_axis_1e-16_ohm_m2": 11.7, "resistivity_times_mean_free_path_along_worst_axis_1e-16_ohm_m2": 13.6}, "ground_state": {"method": "r²SCAN", "program": "dft", "energy_above_hull_meV_per_atom": 223, "magnetic_order": "none"}, "notes_on_the_results": {"notes": ["The plasma frequency is 5.31 eV in the ab plane and 5.64 along c, with a root mean square of 5.43. On their own k-mesh, these sums have 0.40 states per eV and atom at the Fermi level.", "The resistivity times λ is 13.6 × 10⁻¹⁶ Ω m² in the ab plane and 11.7 along c, with a harmonic mean of 12.9.", "The remaining notes are on the crystal's structure and ground state.", "Another structure of this formula, one built by analogy with a form of PtSn₄, in space group Ccce, lies 60 meV per atom below the crystal."]}, "run_times": {"this_property": ["r²SCAN single point with band energies (10 atoms, 250 k-points, bands at 54 k-points): 19 s on 4 vCPUs (AMD EPYC).", "r²SCAN single point with band energies, 9 runs (10 atoms, 250 k-points): from 6 s (bands at 120 k-points) to 28 s (bands at 920 k-points) on 16 vCPUs, summing to 2.8 min.", "BoltzTraP2, band interpolation and Boltzmann transport, 5 runs (10 atoms): from 9 s (5 bands, 54 irreducible k-points) to 37 s (6 bands, 1,840 irreducible k-points) on 4 vCPUs (AMD EPYC), summing to 78 s.", "Together these used 51 vCPU-minutes."]}}